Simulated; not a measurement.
{"property": "nucleation of a metal on a surface: a small cluster, flat against heaped", "metal": "Ta", "atoms": 2, "substrate": "Al(111)", "series": ["Ta clusters on Al(111), by the number of atoms", "Clusters of 2 atoms on Al(111), by the metal", "Clusters of 2 Ta atoms, by the substrate"], "slab": "The slab was cut from the bulk crystal, and its lowest 32 atoms are held. Its cell has 64 atoms.", "method": "Plane-wave PAW DFT in our DFT code, with a dipole correction, a 3×3 k-mesh and 0.15 eV of Gaussian smearing, from which the energies are extrapolated to none. r²SCAN+rVV10 (cutoff 450 eV) chose the structures. RPBE (420 eV) and PBEsol (420 eV) relaxed those again wherever they give a value, with no wider search. Each of these has its own lattice constant. In our DFT code each final energy had a search for lower electronic states with collinear spins, which doesn't try every magnetic order. There is no spin–orbit, zero-point or thermal term, and no vibrations were calculated. The free atom is in each method's lowest state, which needn't be the real atom's.", "search": "The learned potentials PET-MAD-S v1.6.0 and PET-OMat-S v1.0.0 (with D3) relaxed 216 random, grown and altered starts, and any that split or came within 4.3 Å of its periodic image was dropped. r²SCAN+rVV10 at 450 eV on a 2×2 k-mesh shifted off Γ began to relax 3 of their low structures, and went on with 2, of which 1 had the full settings. A potential also chose some of the relaxations' steps, but every structure here ends on DFT's own forces (at most 0.06 eV/Å, or 0.08 in the other relaxed methods).", "definitions": "A cluster is heaped if an atom sits on top of others, or stands over 1.2 Å above one and clearly further from the slab, so an upright one counts. Any other is called flat, and can be tilted, puckered or even three-dimensional. Either may be a saddle. One under which a bond of the slab has parted counts apart, as reacted. Reactions, alloying and defects weren't searched for. But for their difference, the energies are of the lower of flat and heaped, and a positive binding is a gain.", "known_errors": "This method missed our own marks against measurements. In r²SCAN+rVV10, dimers' binding on metals had a median error of 47% (0.09 eV; always guessing the measured median gives 34%), too strong in 6 of 14, with the right sign in 10 of 11 changes over 0.1 eV. Lone atoms' binding, nearly all on metals, had a median error of 26% (0.53 eV; always guessing the measured median gives 15%), too strong in 21 of 26, with the right sign in 48 of 62 changes over 0.1 eV. Whether the flat cluster of six is the lower gave the observed wetting in 50 of 59 pairs, and wrongly said 'wets' in 9 and 'does not wet' in 0, while guessing that metals alone are wetted gets 50. No nitride, silica or passivated face was among these. A search of twice the effort from another seed, on 25 random pairs of this sort, ended over 0.1 eV lower for 8 of 129 structures and as much higher for 1 (by at most 1.2 eV, or 11% of that one's binding against free atoms). It found 6 forms that the first hadn't, and missed 3. With a denser mesh (and a metal one layer thicker) or a wider sheet, the binding per atom of 12 clusters of four against free atoms moved by at most 0.09 eV (2%). Heaped less flat moved by at most 0.11 eV (10% of its mean size), but for one case whose new search missed the lowest heap, by 2.0 eV.", "doubts": ["Some of these results are doubtful; see the notes after them."], "energies_eV": {"binding per atom, against lone adatoms": {"r²SCAN+rVV10": 1.31, "RPBE": 1.21, "PBEsol": 1.33}, "binding of the last atom, against a lone adatom": {"r²SCAN+rVV10": 2.63, "RPBE": 2.42, "PBEsol": 2.66}, "energy per atom over the bulk metal": {"r²SCAN+rVV10": 2.69, "RPBE": 2.25, "PBEsol": 2.51}, "binding per atom, against free atoms": {"r²SCAN+rVV10": 5.61, "RPBE": 5.23, "PBEsol": 6.42}}, "agreement_on_the_sign": {"binding per atom, against lone adatoms": "all 3 methods agree"}, "forms_not_found": {"flat": "Of the flat structures that r²SCAN+rVV10 followed, 1 reacted with the surface.", "heaped": "The potentials' search gave no heaped structure, so DFT tried none."}, "structures_in_r²SCAN+rVV10": {"surface_cell_ang": [[11.28, 0.0], [5.64, 9.77]], "reacted": {"shape": "a line", "distances_between_neighbours_ang": [2.44], "each_atom's_nearest_in_the_slab_ang": ["Al 2.61, Al 2.70, Al 2.70, Al 2.84, Al 2.84", "Al 2.59, Al 2.69, Al 2.69, Al 2.82, Al 2.82"], "heights_over_the_clean_slab's_highest_atom_but_H_ang": [1.9, 1.87], "slab_bonds_parted": {"Al–Al": 3}, "largest_move_of_a_slab_atom_but_H_ang": 1.15, "atoms'_Hirshfeld_moments_muB": [0.0, 0.0], "moment_of_the_cell_muB": 0.0, "work_function_eV": 3.81, "binding_within_the_cluster_lifted_off_and_frozen_eV": 3.64, "binding_of_that_frozen_cluster_to_the_slab_eV": 7.59, "distance_to_its_periodic_image_ang": 9.3, "atoms_from_its_middle_ang": ["Ta -1.05 0.61 0.01", "Ta 1.05 -0.61 -0.01"], "nearest_slab_atoms_ang": ["Al 0.00 -0.01 -2.30", "Al 2.88 0.02 -1.88", "Al 1.41 -2.52 -1.88", "Al -1.38 2.47 -1.92", "Al -2.83 -0.05 -1.91", "Al -1.20 -2.10 -0.81", "Al 1.23 2.08 -0.81"]}}, "lone_adatom": {"binding_against_the_free_atom_eV": {"r²SCAN+rVV10": 4.3, "RPBE": 4.02, "PBEsol": 5.09}, "in_r²SCAN+rVV10": {"each_atom's_nearest_in_the_slab_ang": ["Al 2.52, Al 2.52, Al 2.69, Al 2.83"], "heights_over_the_clean_slab's_highest_atom_but_H_ang": [1.78], "largest_move_of_a_slab_atom_but_H_ang": 0.39, "atoms'_Hirshfeld_moments_muB": [0.9], "moment_of_the_cell_muB": 1.0, "work_function_eV": 3.74}}, "free_atom's_unpaired_electrons": {"r²SCAN+rVV10": 3.0, "RPBE": 3.0, "PBEsol": 3.0, "r²SCAN+rVV10 in VASP": 3.0}, "bulk_metal_cohesive_energy_eV": {"r²SCAN+rVV10": 8.31, "RPBE": 7.48, "PBEsol": 8.93}, "clean_slab_in_r²SCAN+rVV10": {"work_function_eV": 4.14}, "notes_on_the_results": {"doubts": ["No structure on an intact surface was found with 2 Ta, so the energies use the reacted one, and include its reaction."]}, "run_times": ["search for a cluster's structures on the learned potential PET-MAD-S v1.6.0, 2 runs (65 to 66 atoms): 126 to 326 s each on 8 vCPUs (Intel Xeon).", "search for a cluster's structures on the learned potential PET-OMat-S v1.0.0, 2 runs (65 to 66 atoms): 68 to 213 s each on 8 vCPUs (Intel Xeon).", "r²SCAN+rVV10 points of a first look at a cluster (first steps chosen on PET-MAD-S v1.6.0, corrected to them), in our DFT code, 5 runs (65 to 66 atoms): 55 to 87 s each on 8 vCPUs (AMD EPYC 9755).", "r²SCAN+rVV10 points of a first look at a cluster (first steps chosen on PET-OMat-S v1.0.0, corrected to them), in our DFT code, 4 runs (65 to 66 atoms): 41 to 88 s each on 8 vCPUs (AMD EPYC 9755).", "r²SCAN+rVV10 points that relax a cluster (first steps chosen on PET-MAD-S v1.6.0, corrected to them), in our DFT code (66 atoms): 102 s on 8 vCPUs (AMD EPYC 9755).", "r²SCAN+rVV10 points that relax a cluster, with the search for lower states (first steps chosen on PET-OMat-S v1.0.0, corrected to them), in our DFT code, 2 runs (65 to 66 atoms): 241 to 473 s each on 16 vCPUs (AMD EPYC).", "RPBE points that relax a cluster, with the search for lower states (first steps chosen on PET-OMat-S v1.0.0, corrected to them), in our DFT code, 2 runs (65 to 66 atoms): 87 to 196 s each on 16 vCPUs (AMD EPYC, Intel Xeon).", "PBEsol points that relax a cluster, with the search for lower states (first steps chosen on PET-OMat-S v1.0.0, corrected to them), in our DFT code, 2 runs (65 to 66 atoms): 177 to 183 s each on 16 vCPUs (AMD EPYC 9755, Intel Xeon).", "r²SCAN+rVV10 single points of a cluster lifted off its slab, with the search for lower states, in our DFT code (2 atoms): 83 s on 8 vCPUs (Intel Xeon).", "r²SCAN+rVV10 relaxation of a bulk metal in our DFT code, 2 runs (1 atoms): 7 to 12 s each on 8 vCPUs (AMD EPYC).", "r²SCAN+rVV10 relaxation of a clean slab in our DFT code (64 atoms): 83 s on 16 vCPUs (AMD EPYC).", "test of whether clusters break a slab's bonds, on the learned potential PET-MAD-S v1.6.0 (68 atoms): 225 s on 4 vCPUs (Intel Xeon).", "test of whether clusters break a slab's bonds, on the learned potential PET-OMat-S v1.0.0 (68 atoms): 117 s on 4 vCPUs (Intel Xeon).", "r²SCAN+rVV10 points that relax a cluster, with the search for lower states (first steps chosen on PET-MAD-S v1.6.0, corrected to them), in our DFT code (65 atoms): 894 s on 16 vCPUs (Intel Xeon).", "RPBE relaxation of a bulk metal in our DFT code, 2 runs (1 atoms): 6 to 9 s each on 8 vCPUs (AMD EPYC).", "RPBE relaxation of a clean slab in our DFT code, 2 runs (64 atoms): 8 to 51 s each on 16 vCPUs (AMD EPYC).", "PBEsol relaxation of a bulk metal in our DFT code, 2 runs (1 atoms): 5 to 8 s each on 8 vCPUs (AMD EPYC).", "PBEsol relaxation of a clean slab in our DFT code, 2 runs (64 atoms): 7 to 42 s each on 16 vCPUs (AMD EPYC).", "r²SCAN+rVV10 single point of a clean slab, with the search for lower states, in our DFT code (64 atoms): 96 s on 16 vCPUs (AMD EPYC).", "r²SCAN+rVV10 states of a free atom in our DFT code (1 atoms): 49 s on 8 vCPUs (AMD EPYC).", "RPBE single point of a clean slab, with the search for lower states, in our DFT code (64 atoms): 65 s on 16 vCPUs (AMD EPYC).", "RPBE states of a free atom in our DFT code (1 atoms): 17 s on 8 vCPUs (AMD EPYC).", "PBEsol single point of a clean slab, with the search for lower states, in our DFT code (64 atoms): 65 s on 16 vCPUs (AMD EPYC).", "PBEsol states of a free atom in our DFT code (1 atoms): 16 s on 8 vCPUs (AMD EPYC)."]}